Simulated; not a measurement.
{"property": "ideal tensile strength", "host": "CdS", "host_structure": "zinc-blende", "load": "tension along [1 1 1]", "series": ["Ideal strengths of zinc-blende CdS", "The ideal strength of zinc-blende crystals in tension along [1 1 1]"], "definition": "The crystal is stretched along [1 1 1], which is z, with its atoms and the other five stresses relaxed. The x axis is along [1 -1 0]. The ideal strength is the first peak of the true stress against the engineering strain, along a path that keeps the cell's periodicity and the symmetry that the load leaves. It is an upper bound for a crystal with no defects, and real ones usually fail far below it.", "method": "r²SCAN, PBEsol and RPBE each relaxed the crystal and followed its own path, in VASP 6.6.1 (a patched build), in a cell of 2 atoms with 5,832 k-points and Gaussian smearing of 0.1 eV. All values are from plane waves to 600 eV and the PAW datasets Cd_GW and S_h. Stresses were corrected for the basis's Pulay stress. An optimiser of ours relaxed whatever the load's symmetry leaves free, until what was left should change the stress by about 1% or 0.02 GPa, though a point, even the peak, can be some 6% high where the crystal is about to give way. The highest point was then nudged, within that symmetry, and relaxed again more tightly. A fall of under 2% or 0.03 GPa isn't counted as a peak. The peak is the highest calculated point, so its strain can be off by half a step, and its stress can be about 2% low. HSE06 is a single point at r²SCAN's peak, on 125 k-points. Its stress is the slope of its energy along that path, with r²SCAN's change to the finer mesh added, so it only estimates its own peak. The runs had no spin. r²SCAN's path was tested near its highest stress, and further back if it was unstable there. The test took the phonons by finite displacements (Phonopy), at the 16 wavevectors of a supercell of 32 atoms with 54 k-points, and long waves in every direction from the elastic constants under that stress. It misses instabilities at other wavevectors, and any that has healed by that strain. Wavevectors are in the conventional cell's reciprocal vectors. Gaps are those on the k-mesh. There is no spin–orbit coupling, zero-point motion or temperature.", "known_errors": "On the cases calculated so far, the main method missed its check against published measurements, most of them taken from abstracts or at second hand: the limit in tension should be at least the strength of the best whiskers, nanowires and sheets, and was 2.4 times that at the median of 31 axes. But it was over 10% below in 5, mostly fcc metals along [1 1 0], whose measurements are themselves doubtful. Over all, the order was right in 84% of the pairs whose measurements differ by over 30%. In a sample of cases, a finer k-mesh with less smearing moved most peaks by under 1%, but several metals' by up to 7%. Where a curve pauses, the mesh can also decide whether that pause counts as the first peak, and so change the value severalfold. Single points in a second code, our DFT code, on the same structures gave most peak stresses within 2%, and all over 1 GPa within 6%. Where PBEsol's peak was estimated in the same way as HSE06's, as a test, it missed that functional's own by 1% at the median, but by over 10% in a few cases.", "peak_stress_GPa": {"r2SCAN": 10.7, "PBEsol": 11.0, "RPBE": 6.66, "HSE06": 9.98}, "agreement": "The methods span 4.34 GPa, or 45% of their mean size.", "strain_at_the_peak_percent": {"r2SCAN": 16.7, "PBEsol": 17.5, "RPBE": 12.5}, "how_the_path_ends": {"r2SCAN, PBEsol and RPBE": "The stress passes through a smooth peak."}, "earlier_instability": "In r²SCAN no tested phonon or long wave is clearly unstable at a strain of 15.0%, where the stress is 97% of its highest.", "peak_stress_over_modulus_under_this_load_r2SCAN": 0.157, "unstrained_crystal": {"space_group": "F-43m (216)", "conventional_cell_to_which_the_indices_refer": {"r2SCAN": {"a_ang": 5.875}, "PBEsol": {"a_ang": 5.825}, "RPBE": {"a_ang": 6.008}}, "modulus_under_this_load_from_the_elastic_constants_r2SCAN_GPa": 68, "the_same_from_a_parabola_through_the_path's_first_three_points_r2SCAN_GPa": 68, "structure_r2SCAN": {"cell_ang": [[-2.077, -1.199, 3.392], [2.077, -1.199, 3.392], [0.0, 2.399, 3.392]], "atoms_ang": ["Cd 0.000 0.000 0.000", "S 0.000 0.000 2.544"]}}, "path_r2SCAN": {"columns": ["strain_percent", "stress_GPa", "energy_meV_per_atom", "volume_change_percent", "strain_along_x_percent", "strain_along_y_percent", "the_Cd–S_bond_that_stretches_most_ang", "gap_eV"], "rows": ["0.0 | 0.01 | 0.0 | 0.0 | 0.0 | 0.0 | 2.544 | 1.54", "1.0 | 0.7 | 0.6 | 0.3 | -0.3 | -0.3 | 2.55 | 1.51", "2.5 | 1.77 | 3.5 | 0.9 | -0.8 | -0.8 | 2.56 | 1.46", "5.0 | 3.63 | 14.0 | 1.8 | -1.5 | -1.5 | 2.582 | 1.35", "7.5 | 5.55 | 31.6 | 2.8 | -2.2 | -2.2 | 2.611 | 1.21", "10.0 | 7.43 | 56.1 | 3.9 | -2.8 | -2.8 | 2.648 | 1.06", "12.5 | 9.14 | 87.2 | 5.3 | -3.3 | -3.3 | 2.697 | 0.9", "15.0 | 10.4 | 123.5 | 7.2 | -3.5 | -3.5 | 2.774 | 0.78", "16.7 | 10.7 | 149.8 | 8.7 | -3.5 | -3.5 | 2.843 | 0.75", "17.5 | 10.6 | 162.8 | 9.7 | -3.4 | -3.4 | 2.889 | 0.76", "18.1 | 10.5 | 172.6 | 10.5 | -3.3 | -3.3 | 2.922 | 0.78", "18.8 | 10.2 | 182.2 | 11.4 | -3.1 | -3.1 | 2.966 | 0.82", "20.0 | 9.0 | 200.2 | 13.9 | -2.6 | -2.6 | 3.082 | 0.97"]}, "tests_of_stability_r2SCAN": {"columns": ["strain_percent", "lowest_phonon", "stiffness_of_the_softest_long_wave_GPa"], "rows": ["15.0 | 1.16 THz at q = (0, 0.5, -0.5) | 5.8"]}, "path_PBEsol_strain_percent_and_stress_GPa": "0.0 0.0; 1.0 0.7; 2.5 1.79; 5.0 3.65; 7.5 5.58; 10.0 7.47; 12.5 9.2; 15.0 10.5; 16.2 10.9; 17.5 11.0; 18.1 10.8; 18.8 10.6; 20.0 9.43", "path_RPBE_strain_percent_and_stress_GPa": "0.0 0.0; 1.0 0.64; 2.5 1.62; 5.0 3.23; 7.5 4.74; 10.0 6.0; 12.5 6.66; 13.8 6.62; 15.0 6.12", "at_the_highest_stress_r2SCAN": {"space_group": "R3m (160)", "stresses_xx_yy_zz_yz_xz_xy_GPa_tension_positive": [-0.03, -0.03, 10.7, 0.0, 0.0, 0.0], "bonds_in_the_cell_with_their_lengths_unstrained_and_here_ang": ["1 Cd–S: 2.54 to 2.84", "3 Cd–S: 2.54 to 2.57"], "structure": {"cell_ang": [[-2.005, -1.158, 3.958], [2.005, -1.158, 3.958], [0.0, 2.315, 3.958]], "atoms_ang": ["Cd 0.000 0.000 0.063", "S 0.000 0.000 2.906"]}}, "gaps_there_on_HSE06's_mesh_eV": {"HSE06": 1.29, "r2SCAN": 0.74}, "run_times": ["r²SCAN relaxation of the crystal, in VASP (2 atoms): 193 s on 16 vCPUs (AMD EPYC).", "r²SCAN relaxations along the path, in VASP, 2 runs (2 atoms): 575 to 1,207 s each on 16 vCPUs (AMD EPYC, Intel Xeon).", "HSE06 single point at the peak, in VASP (2 atoms): 125 s on 32 vCPUs (AMD EPYC).", "r²SCAN single point at the peak, in VASP (2 atoms): 20 s on 16 vCPUs (AMD EPYC).", "r²SCAN phonons and stiffness of the unstrained crystal, in VASP (32 atoms): 1,858 s on 32 vCPUs (AMD EPYC).", "r²SCAN phonons and stiffness of the strained crystal, in VASP (32 atoms): 2,783 s on 32 vCPUs (Intel Xeon).", "PBEsol relaxation of the crystal, in VASP (2 atoms): 32 s on 16 vCPUs (AMD EPYC).", "PBEsol relaxations along the path, in VASP (2 atoms): 750 s on 16 vCPUs (AMD EPYC).", "RPBE relaxation of the crystal, in VASP (2 atoms): 59 s on 16 vCPUs (AMD EPYC).", "RPBE relaxations along the path, in VASP (2 atoms): 540 s on 16 vCPUs (AMD EPYC)."]}